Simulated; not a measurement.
{"property": "the binding of an adsorbed atom to a step, and its effect on the step's energy", "crystal": "hcp Ru", "terrace": "(0001)", "step": "the B step (close-packed, with a triangular microfacet)", "guest": "Si", "series": ["Adsorbed atoms at the B step (close-packed, with a triangular microfacet) on Ru(0001), by the guest", "Si adsorbed at steps, by the surface and its step"], "method": "Plane-wave PAW DFT in VASP 6.6.1, in r²SCAN+rVV10, PBEsol and RPBE, with the datasets Si and Ru (made for PBE), a cutoff of 400 eV and 0.3 eV of first-order Methfessel–Paxton smearing, from which the energies are extrapolated to none. In rVV10, b is 11.95. PBEsol relaxed the atoms, keeping their symmetry, until no force passed 0.019 eV/Å, with rough real-space projectors and 5 k-points in the whole zone. Each method's energy is a single point on that structure, stretched to the method's own bulk lattice, on 9 k-points in PBEsol and as dense a mesh in the others. The runs have no spin. There is no spin–orbit, zero-point or thermal term. No reconstruction was tried, though some real faces and edges have one. The slab is a (01-19) vicinal face of 138 atoms, about 5 layers thick with its lowest 69 atoms held, whose terraces are 10.5 Å wide on average, between A and B steps in turn. It has one guest in each 8.1 Å along the steps. All sites share that cell and k-mesh, and the single points have a dipole correction.", "definitions": "The guest was relaxed from 4 hollow, bridge and top sites in the terrace's middle, and from 7 at the step: the hollows beside its edge or its foot, which is the lower terrace's first bare row, and the edge's bridges and tops. Of those starts, 3 were stopped after at most 15 steps, while still moving and over 0.5 eV above the lowest at the same place. Starts that ended alike are listed once, and one that slid to a repeat of a terrace's site nearer to a step is left out, though it can lie lower. Up to three sites at each place, within 0.15 eV of its lowest, then had each method's single point. No vibrations were calculated, so some sites may be saddles. Sites under the surface, at kinks or in place of a host's atom weren't tried, and may lie lower. The binding is the lowest energy in the terrace's middle less the lowest at the step, so a positive one means that the guest gathers at steps. The ratio of occupancies is the Boltzmann factor of that alone, for dilute guests in equilibrium. The change in the step's energy is for moving one guest from the terraces to each 8.1 Å of step. Distances are PBEsol's, with the edge and the terrace's plane taken at the unrelaxed sites, and neighbours' coordinates are along the step, across it towards the lower terrace, and up from the terrace. A change in the work function is from the clean slab's, is converged only to about 0.04 eV, and is left out where a run's density hadn't settled enough for that.", "known_errors": "This method missed our check against 30 observations of whether a guest gathers at steps, which asked it to beat always guessing steps. The sign of r²SCAN+rVV10's binding was right in 27 of the 29 that it was run on, and PBEsol's and RPBE's in 28 of 30, exactly as many as by that guess. Every wrong sign was that of a binding within about 0.06 eV of zero, and r²SCAN+rVV10's for Fe in Pt compared unlike magnetic states. The test is weak: only two of the observed guests stay on terraces, several were seen as rows and not as single atoms, and it doesn't test the binding's size. Those counts are for our usual k-mesh. On a denser one, r²SCAN+rVV10's binding of S on Cu(100) goes from just under zero to 0.02 eV, which makes that sign wrong too. The cell's size is the largest numerical error that we found. In PBEsol tests of guests on Cu, Mo and Ru, terraces about 1.5 times as wide moved the binding by 0.01 to 0.12 eV, which is 5 to 40% of those over 0.1 eV. From five to seven layers, that of Cu in Mo ranged from 0.30 to 0.35 eV. From five to eight, that of In in Cu fell from 0.13 to 0.09 eV, though on a denser k-mesh only from 0.11 to 0.10. Denser meshes moved four guests' bindings by at most 0.02 eV (17%), but that of S on a thinner slab of Cu(100) from 0.03 to 0.06 eV. For 40 guests on Cu and Ag that we chose for their sensitivity to the mesh, one 1.4 times as dense each way as our usual one moved the bindings by a median of 0.03 eV and by at most 0.05 eV, and those over 0.1 eV by 4 to 30%. On Al, a mesh 1.7 times as dense each way as our usual one moved them by up to 0.05 eV, which took that of Ag from 0.25 to 0.20 eV (20%). Relaxing in each method moved those of In and O on Cu, which have no spin, by under 0.01 eV (5%). In r²SCAN+rVV10 it lowered that of Mo in Cu, whose moment differs between methods, by 0.03 eV (19%). Randomly moved starts found no lower site in four cases.", "binding_to_the_step_eV": {"r²SCAN+rVV10": 0.74, "PBEsol": 0.83, "RPBE": 0.68}, "agreement": "The methods agree on its sign, and their range is 20% of their mean.", "lowest_at_the_step": {"r²SCAN+rVV10": "site 3", "PBEsol": "site 3", "RPBE": "site 3"}, "check_of_the_k_mesh": "On the relaxations' mesh, which is about 1.5 times as coarse each way, PBEsol's binding changes by -5 meV (1%), and its energies relative to the terrace by up to 5 meV. The values' own mesh usually errs by much less.", "log10_of_the_ratio_of_the_best_step_site's_occupancy_to_the_best_terrace_site's": {"25 °C": {"r²SCAN+rVV10": 12.6, "PBEsol": 14.0, "RPBE": 11.4}, "200 °C": {"r²SCAN+rVV10": 7.9, "PBEsol": 8.8, "RPBE": 7.2}, "400 °C": {"r²SCAN+rVV10": 5.6, "PBEsol": 6.2, "RPBE": 5.1}}, "change_in_the_step's_energy_at_this_coverage_meV_per_ang": {"r²SCAN+rVV10": -92, "PBEsol": -103, "RPBE": -83}, "clean_A_and_B_steps_mean_energy_from_thicker_slabs_meV_per_ang": {"r²SCAN+rVV10": 229, "PBEsol": 230, "RPBE": 187}, "sites": [{"site": 1, "place": "on the terrace, in an hcp hollow", "nearest_atoms": "3 Ru of the terrace at 2.35 Å", "above_the_terrace's_plane_ang": 1.65, "energy_relative_to_the_lowest_on_the_terrace_eV": {"r²SCAN+rVV10": 0.0, "PBEsol": 0.0, "RPBE": 0.0}, "neighbours_from_the_guest_ang": ["Ru 1.43 0.82 -1.67", "Ru -1.43 0.82 -1.67", "Ru 0.00 -1.67 -1.66"]}, {"site": 2, "place": "on the terrace, in an fcc hollow", "nearest_atoms": "3 Ru of the terrace at 2.37 to 2.39 Å", "above_the_terrace's_plane_ang": 1.76, "energy_above_this_place's_lowest_in_the_relaxations_eV": {"PBEsol": 0.32}}, {"site": 3, "place": "at the step", "nearest_atoms": "1 Ru of the foot at 2.37 Å, 2 Ru of the terrace at 2.49 Å and 2 Ru of the edge at 2.56 Å", "beyond_the_edge_ang": 2.11, "above_the_edge_ang": -0.3, "energy_relative_to_the_lowest_on_the_terrace_eV": {"r²SCAN+rVV10": -0.74, "PBEsol": -0.83, "RPBE": -0.68}, "neighbours_from_the_guest_ang": ["Ru 0.00 -1.40 -1.91", "Ru -1.39 1.03 -1.80", "Ru 1.39 1.03 -1.80", "Ru -1.35 -2.17 0.21", "Ru 1.35 -2.17 0.21"]}, {"site": 4, "place": "at the step", "nearest_atoms": "1 Ru of the edge at 2.28 Å, 1 Ru of the terrace at 2.28 Å and 2 Ru of the foot at 2.60 Å", "beyond_the_edge_ang": 2.02, "above_the_edge_ang": -0.22, "energy_above_this_place's_lowest_in_the_relaxations_eV": {"PBEsol": 0.38}}, {"site": 5, "place": "at the step, in an hcp hollow", "nearest_atoms": "1 Ru of the edge at 2.34 Å and 2 Ru of the terrace at 2.36 Å", "beyond_the_edge_ang": -1.53, "above_the_edge_ang": 1.62, "energy_above_this_place's_lowest_in_the_relaxations_eV": {"PBEsol": 0.99}}, {"site": 6, "place": "at the step, in an fcc hollow", "nearest_atoms": "2 Ru of the edge at 2.37 Å and 1 Ru of the terrace at 2.39 Å", "beyond_the_edge_ang": -0.76, "above_the_edge_ang": 1.74, "energy_above_this_place's_lowest_in_the_relaxations_eV": {"PBEsol": 1.11}}], "clean_slab_in_PBEsol": {"work_function_eV": 4.86, "atom_of_the_terrace": {"neighbours_within_3.1_ang": 9, "filled_d_states'_centre_relative_to_the_Fermi_level_eV": -2.71}, "atom_of_the_foot": {"neighbours_within_3.1_ang": 11, "filled_d_states'_centre_relative_to_the_Fermi_level_eV": -3.09}, "atom_of_the_edge": {"neighbours_within_3.1_ang": 7, "filled_d_states'_centre_relative_to_the_Fermi_level_eV": -2.6}}, "bulk_lattices_ang": {"r²SCAN+rVV10": {"a": 2.701, "c": 4.253}, "PBEsol": {"a": 2.687, "c": 4.235}, "RPBE": {"a": 2.728, "c": 4.299}}, "run_times": ["r²SCAN+rVV10 fit of a bulk lattice, in VASP (2 atoms): 517 s on 16 vCPUs (AMD EPYC).", "PBEsol fit of a bulk lattice, in VASP (2 atoms): 189 s on 16 vCPUs (AMD EPYC).", "RPBE fit of a bulk lattice, in VASP (2 atoms): 158 s on 16 vCPUs (AMD EPYC).", "PBEsol relaxation of a slab, in VASP, 12 runs (46 to 139 atoms): 730 to 4,929 s each on 32 vCPUs (AMD EPYC, Intel Xeon).", "PBEsol relaxation of a slab, in VASP, which ended unfinished, 8 runs (139 atoms): 3,275 to 7,847 s each on 32 vCPUs (AMD EPYC, Intel Xeon).", "PBEsol single point of a slab, in VASP, 5 runs (138 to 139 atoms): 1,745 to 4,052 s each on 32 vCPUs (AMD EPYC, Intel Xeon).", "r²SCAN+rVV10 single point of a slab, in VASP, 3 runs (139 atoms): 3,812 to 3,869 s each on 32 vCPUs (AMD EPYC, Intel Xeon).", "RPBE single point of a slab, in VASP, 3 runs (139 atoms): 1,740 to 2,455 s each on 32 vCPUs (AMD EPYC, Intel Xeon)."]}